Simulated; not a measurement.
{"material": "P-4m2 InGaP₂(112) [zincblende (110)] on F-43m AlP(110)", "family": "junctions of semiconductors and insulators", "design": {"substrate": "AlP", "film": "InGaP2", "fit": 1}, "method": "One abrupt interface between two stoichiometric slabs in vacuum, at 0 K, with the film strained to the substrate. Indices are on the axes of each space group's standard setting. Each crystal was relaxed beforehand in r²SCAN+rVV10 in VASP. The learned potential PET-MAD ranked its faces and endings, and with D3 chose the arrangement, and but for magnetic metals and some other magnets set the film's thinning and inner displacements and each slab's far face, which DFT holds as they are. r²SCAN+rVV10 in our DFT code (PAW, 480 eV, dipole correction) relaxed up to 6 Å on each side of the interface, and the same atoms of each slab alone, for up to three pairs of endings. The values are those of the pair with the highest work of separation less the cost of its two cuts, which is the potential's less what the bare slabs gain in DFT. Band edges are those of the unstrained bulk crystals in HSE06, plus any spin–orbit shift from r²SCAN in VASP, lined up by the atoms' potentials in each slab's middle, and followed to the interface along any field there.", "check_against_measurements": {"summary": "The valence offsets were compared with published measurements on 103 pairs, whatever face was measured, and the conduction offsets on 40, many of them derived from measured gaps. They were 0.91 and 0.93 eV off (root mean square). Half of the valence offsets were within 0.38 eV, but 19 missed by over 1 eV, and the worst by 3.9 eV. Sorted afterwards, those with a face that is said to be made neutral by a partly filled plane, or with a warning of a field, did no better than predicting no change, and those with a gap of over 6 eV were about 1.2 eV off. The work and the dipole are unchecked. About a fifth of the library was added after this comparison: most of its magnets, ordered alloys and semimetals, every crystal of over 24 atoms, and those with Pr, Nd or a noble gas.", "properties": {"valence offset": {"bar": "missed, with a mean error in a change of 0.92 eV, against a bar of 0.35 and 1.76 for predicting no change", "least_change_taken_as_resolved": "0.95 eV"}, "conduction offset": {"bar": "missed, with a mean error in a change of 0.70 eV, against a bar of 0.35 and 1.42 for predicting no change", "least_change_taken_as_resolved": "0.95 eV"}}}, "known_limit": "Our DFT code often warns that a k-mesh, which is shifted off Γ, lacks the crystal's symmetry. For 107 bulk crystals with that warning, the HSE06 gaps were within 0.1 eV of VASP's. Its effect on the slabs is untested.", "warnings": ["InGaP₂ is a small ordered cell, which stands for a crystal whose mixed atoms are usually disordered. Its gap and band edges may differ from a random one's by a few tenths of an eV.", "Nothing tests how far the two crystals would react in time, or whether this interface could be grown. Other faces, endings or oxygen contents can give very different values."], "substrate": {"formula": "AlP", "space_group": "F-43m", "lattice_lengths_A": [5.464, 5.464, 5.464], "face": "(110)", "cells_in_the_ending": 1, "outer_planes_before_relaxing": "AlP, AlP at 1.9 Å", "on_the_relaxed_bare_face": "each element's outermost atom lies at a depth of 0.0 Å for P and 0.6 Å for Al", "hse06_gap_eV": 2.27, "r2scan_rvv10_gap_without_spin_orbit_coupling_eV": 1.86, "spin_orbit_coupling_included": false, "bare_ionisation_energy_eV": 6.29, "bare_electron_affinity_eV": 4.02}, "film": {"formula": "InGaP2", "space_group": "P-4m2", "lattice_lengths_A": [3.985, 3.985, 5.709], "face": "(112)", "cells_in_the_ending": 1, "outer_planes_before_relaxing": "InGaP₂, InGaP₂ at 2.1 Å", "on_the_relaxed_bare_face": "each element's outermost atom lies at a depth of 0.0 Å for P, 0.7 Å for In and 0.8 Å for Ga", "note": "The lattice lengths are the unstrained crystal's, and the bare levels the strained film's.", "hse06_gap_eV": 1.78, "r2scan_rvv10_gap_without_spin_orbit_coupling_eV": 1.39, "spin_orbit_coupling_included": true, "bare_ionisation_energy_eV": 5.46, "bare_electron_affinity_eV": 3.68}, "fit": "1 cell of InGaP₂(112) on 2 of AlP(110), with [1-10] along [001], in 42.2 Å² and 84 atoms; the film is strained by −3.0% and −3.7% in the plane and +2.4% along its normal", "values": {"valence_offset_eV": 0.76, "conduction_offset_eV": 0.27, "work_of_separation_J_per_m2": 2.1, "shortest_distance_across_A": 2.35, "interface_dipole_eV": -0.07, "alignment": "staggered (type II), with the lower conduction edge in AlP and the higher valence edge in InGaP₂"}, "standard_errors": {}, "definitions": {"valence_offset_eV": "The film's valence edge less the substrate's.", "conduction_offset_eV": "The film's conduction edge less the substrate's.", "work_of_separation_J_per_m2": "The energy to part the interface into two relaxed slabs, with the film still strained.", "shortest_distance_across_A": "The shortest distance between an atom of the substrate and one of the film.", "interface_dipole_eV": "How far joining raises the film's levels against the substrate's, from where a common vacuum level puts them."}, "search": ["the learned potential PET-MAD, with D3's dispersion, relaxed 32 placings, and has a work of separation of 2.06 J/m² for this one", "AlP ends, before relaxing and in one cell of its face, in AlP, AlP at 1.9 Å", "InGaP₂ ends, before relaxing and in one cell of its face, in InGaP₂, InGaP₂ at 2.1 Å", "InGaP₂'s indices are on its ordered cell's axes, and its (112) is the (110) face of its parent zincblende"], "other_endings": [], "bonding": "shortest distance across 2.35 Å (P–Al, the film's atom first); contacts within 1.17 times their covalent radii and 0.7 Å of both atoms' shortest: P–Al 4.7 per nm² at 2.35 Å, Ga–P 2.4 per nm² at 2.38 Å, In–P 2.4 per nm² at 2.51 Å", "structure": {"cell_A": [[0.0, 5.464, 0.0], [-7.727, 0.0, 0.0], [0.0, 0.0, 53.76]], "symbols": "Al P Al P Al P Al P Al P Al P Al P Al P Al P Al P Al P Al P Al P Al P Al P Al P Al P Al P Al P Al P P In Ga P P In Ga P P In Ga P P In Ga P P In Ga P P In Ga P P In Ga P P In Ga P P In Ga P P In Ga P P In Ga P", "substrate_atoms": 40, "positions_from_the_learned_potential_A": [[-1.94, 2.33, 7.31], [-3.87, 1.22, 6.7], [-3.86, 0.0, 8.72], [-1.93, 4.1, 8.82], [-1.93, 2.72, 10.76], [-3.86, 1.34, 10.72], [-3.86, 0.0, 12.66], [-1.93, 4.1, 12.66], [-1.93, 2.73, 14.6], [-3.86, 1.37, 14.6], [-3.86, 0.0, 16.53], [-1.93, 4.1, 16.53], [-1.93, 2.73, 18.46], [-3.86, 1.37, 18.46], [-3.86, 5.46, 20.38], [-1.93, 4.11, 20.39], [-1.93, 2.72, 22.3], [-3.86, 1.36, 22.31], [-3.82, 5.45, 24.22], [-1.92, 4.04, 24.25], [-5.8, 2.33, 7.31], [-0.0, 1.22, 6.7], [-0.0, 0.0, 8.72], [-5.8, 4.1, 8.82], [-5.79, 2.72, 10.76], [-7.73, 1.34, 10.72], [0.0, 0.0, 12.66], [-5.8, 4.1, 12.66], [-5.8, 2.73, 14.6], [0.0, 1.37, 14.6], [0.0, 0.0, 16.53], [-5.8, 4.1, 16.53], [-5.8, 2.73, 18.46], [0.0, 1.37, 18.46], [-7.73, 0.0, 20.39], [-5.8, 4.1, 20.38], [-5.79, 2.73, 22.3], [-0.01, 1.37, 22.32], [-0.04, 5.45, 24.23], [-5.8, 4.18, 24.16], [-4.18, 1.22, 47.06], [-2.12, 2.35, 46.34], [-6.06, 2.27, 46.29], [-0.14, 0.98, 46.86], [-6.09, 4.0, 44.74], [-4.08, 0.0, 44.79], [-0.22, 5.41, 44.71], [-2.07, 4.02, 44.51], [-0.26, 1.28, 42.72], [-5.97, 2.72, 42.59], [-2.14, 2.66, 42.58], [-3.98, 1.23, 42.55], [-2.18, 4.02, 40.65], [-0.17, 5.46, 40.56], [-4.04, 5.42, 40.55], [-5.89, 4.01, 40.46], [-4.09, 1.29, 38.6], [-2.07, 2.73, 38.51], [-5.95, 2.69, 38.5], [-0.07, 1.28, 38.41], [-5.99, 4.02, 36.55], [-3.98, 5.46, 36.46], [-0.13, 5.42, 36.45], [-1.98, 4.01, 36.35], [-0.17, 1.29, 34.49], [-5.89, 2.73, 34.4], [-2.03, 2.69, 34.39], [-3.88, 1.28, 34.3], [-2.08, 4.02, 32.44], [-0.07, 5.46, 32.35], [-3.94, 5.42, 32.34], [-5.79, 4.01, 32.25], [-3.99, 1.28, 30.4], [-1.98, 2.74, 30.29], [-5.85, 2.68, 30.3], [-7.71, 1.28, 30.19], [-5.9, 4.01, 28.36], [-3.89, 0.0, 28.24], [-0.02, 5.41, 28.24], [-1.88, 4.02, 28.15], [-0.09, 1.21, 26.24], [-5.85, 2.73, 26.2], [-1.9, 2.69, 26.2], [-3.79, 1.34, 26.13]], "relaxed_positions_A": [[-1.94, 2.33, 7.31], [-3.87, 1.22, 6.7], [-3.86, 0.0, 8.72], [-1.93, 4.1, 8.82], [-1.93, 2.72, 10.76], [-3.86, 1.34, 10.72], [-3.86, 0.0, 12.66], [-1.93, 4.1, 12.66], [-1.93, 2.73, 14.6], [-3.86, 1.37, 14.6], [-3.86, 0.0, 16.53], [-1.93, 4.1, 16.53], [-1.93, 2.73, 18.46], [-3.86, 1.37, 18.46], [-3.87, 5.46, 20.39], [-1.93, 4.1, 20.39], [-1.93, 2.72, 22.31], [-3.86, 1.36, 22.31], [-3.82, 5.45, 24.24], [-1.92, 4.04, 24.27], [-5.8, 2.33, 7.31], [-0.0, 1.22, 6.7], [-0.0, 0.0, 8.72], [-5.8, 4.1, 8.82], [-5.79, 2.72, 10.76], [-7.73, 1.34, 10.72], [0.0, 0.0, 12.66], [-5.8, 4.1, 12.66], [-5.8, 2.73, 14.6], [0.0, 1.37, 14.6], [0.0, 0.0, 16.53], [-5.8, 4.1, 16.53], [-5.8, 2.73, 18.46], [0.0, 1.37, 18.46], [-7.73, 0.0, 20.39], [-5.8, 4.09, 20.38], [-5.79, 2.73, 22.31], [-0.01, 1.37, 22.33], [-0.04, 5.45, 24.25], [-5.8, 4.18, 24.17], [-4.18, 1.21, 47.1], [-2.11, 2.35, 46.38], [-6.06, 2.27, 46.33], [-0.14, 0.97, 46.9], [-6.09, 4.0, 44.78], [-4.08, 0.0, 44.83], [-0.22, 5.41, 44.74], [-2.07, 4.02, 44.55], [-0.26, 1.27, 42.76], [-5.97, 2.71, 42.62], [-2.14, 2.65, 42.61], [-3.98, 1.23, 42.58], [-2.18, 4.02, 40.69], [-0.17, 5.46, 40.6], [-4.04, 5.41, 40.59], [-5.89, 4.0, 40.5], [-4.09, 1.28, 38.64], [-2.07, 2.72, 38.55], [-5.94, 2.68, 38.54], [-0.07, 1.27, 38.45], [-5.99, 4.02, 36.58], [-3.98, 5.46, 36.49], [-0.12, 5.41, 36.48], [-1.97, 4.0, 36.39], [-0.17, 1.28, 34.53], [-5.89, 2.72, 34.44], [-2.03, 2.68, 34.43], [-3.88, 1.27, 34.34], [-2.08, 4.02, 32.48], [-0.07, 5.46, 32.38], [-3.94, 5.41, 32.38], [-5.79, 4.0, 32.28], [-3.99, 1.27, 30.42], [-1.98, 2.73, 30.33], [-5.84, 2.68, 30.33], [-7.7, 1.28, 30.23], [-5.9, 4.0, 28.38], [-3.89, -0.0, 28.27], [-0.02, 5.42, 28.27], [-1.87, 4.02, 28.18], [-0.09, 1.21, 26.26], [-5.85, 2.73, 26.22], [-1.9, 2.7, 26.23], [-3.79, 1.34, 26.16]], "largest_force_eV_per_A": 0.023}, "run_times": ["structure search with the learned potential PET-MAD and D3 (84 atoms): 139 s on 16 vCPUs (AMD EPYC).", "r²SCAN+rVV10 potentials and edges of a bulk crystal in our DFT code, 2 runs (2 to 4 atoms): 5 to 12 s each on 16 vCPUs (AMD EPYC).", "HSE06 band edges of a bulk crystal in our DFT code, 2 runs (2 to 4 atoms): 4 to 8 s each on 16 vCPUs (AMD EPYC).", "r²SCAN+rVV10 relaxation of a slab in our DFT code, 3 runs (40 to 84 atoms): 36 to 138 s each on 16 vCPUs (Intel Xeon).", "r²SCAN+rVV10 single point of a slab in our DFT code, 3 runs (40 to 84 atoms): 12 to 47 s each on 16 vCPUs (AMD EPYC)."]}